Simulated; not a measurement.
{"subject": "a clean grain boundary", "material": "RhAl (CsCl type)", "boundary": "Σ57 (445)[1-10] symmetric tilt boundary", "method": "Plane-wave PAW DFT in our DFT code, at 0 K, without vibrations or spin–orbit coupling. The cell is a periodic bicrystal of 136 atoms, with two equivalent boundaries about 14 Å apart. r²SCAN relaxed its atoms (to 0.01 eV/Å, from a shaken start in place of the program's test for saddles) and its third vector, with the other two held at r²SCAN's bulk lattice. The boundary's energy is the bicrystal's excess over the perfect crystal, on the same k-points in the plane. The work of separation is the energy to part one boundary into two faces in the same repeat, so it has no plastic work and no larger reconstruction. The faces are as the cut leaves them, and may keep part of the boundary. r²SCAN relaxed the faces on a coarser mesh, and their energy is on the bicrystal's. The values in PBEsol and RPBE are single points on r²SCAN's structures, scaled evenly to each method's own bulk volume. The bicrystal's mesh has 56 k-points, a Gaussian smearing of 0.15 eV is extrapolated to none, and the smooth cutoff's middle is 450 eV in r²SCAN, 450 eV in PBEsol and 450 eV in RPBE. The search for lower electronic states was on for these energies.", "search": "Potentials only proposed the structures. 824 trials, many with annealing, varied the grains' slide and the boundary's number of atoms, in one coincidence cell alone, at the crystal's own composition. Most ran on the learned potential NEP89, and the learned potential PET-MAD ranked the best. The first two searches, which were independent, ended on the same energy. r²SCAN relaxed 3 candidates, and this is the lowest that ended soundly, or the simplest within 0.003 J/m² plus 0.7% of it. The cut is the weakest that the potential found among 105 flat and wavy ones.", "lab_check": "Our energies of conducting compounds' boundaries have no lab check, as we found no usable measurement.", "our_tests": "These are of samples from all our crystals. Of 62 boundaries searched again, about three times as long and from other seeds, 4 fell by 3 to 5% in energy and no other by over 1%. In 30, grains 1.7 times as thick changed the energy by 1.3% on average (at most 6.5%), and the excess volume by 0.03 Å (10% of its mean). Relaxing 13 again, with no symmetry and the program's own tolerances and test for saddles, left 12 within 0.5%, while one grain of the other transformed. On six, VASP's r²SCAN was within 3% of our DFT code's in the work of separation, and in the energy within 4%, or 0.003 J/m² for a twin of 0.02.", "doubts": ["Its work of separation is an upper bound, as a larger repeat or a further search may find a weaker cut.", "Some of these results are doubtful; see the notes after them."], "geometry": {"relation": "The upper grain is the lower one turned by 180° about the boundary's normal.", "disorientation_deg": 61.1, "lower_grain's_directions": {"x": "[1-10]", "y": "[55-8]"}, "r²SCAN_lattice_constants_A": [2.979, 2.979, 2.979], "in_series": ["symmetric tilt about [1-10], at 97.0° (the tilt angle, which is 0° on (001))"]}, "boundary_energy_J_m2": {"r²SCAN": 1.703, "PBEsol": 1.698, "RPBE": 1.463}, "work_of_separation_J_m2": {"r²SCAN": 3.16, "PBEsol": 3.32, "RPBE": 2.55}, "agreement": "The methods agree on the sign of the boundary's energy, and span 14% of r²SCAN's value. The methods agree on the sign of the work of separation, and span 24% of r²SCAN's value.", "r²SCAN_form": {"about": "A bond joins unlike atoms within 3.22 Å, so any between like atoms go uncounted. An atom is disturbed if its nearest shells, of twelve or more atoms, lie, as a root mean square, over a tenth of the shortest bond from their places in either grain. A hole's radius is the distance from its middle to the nearest nucleus. Counts are for one boundary.", "excess_volume_A3_per_A2": 0.39, "repeat_in_coincidence_cells": 1, "repeat's_area_A2": 67.0, "the_boundary's_plane_is": "no mirror or glide plane", "disturbed_atoms_per_nm2": 38.8, "net_bonds_missing_per_nm2": 13.4, "bonds_cut_in_separation_per_nm2": 29.9, "shortest_distances_A": {"bicrystal": {"Al–Al": 2.45, "Al–Rh": 2.32, "Rh–Rh": 2.82}, "bulk": {"Al–Al": 2.98, "Al–Rh": 2.58, "Rh–Rh": 2.98}}, "roomiest_hole's_radius_A": {"bicrystal": 2.08, "bulk": 1.67}}, "r²SCAN_sites": {"about": "The 12 most disturbed of the boundary's unlike sites, and then the bulk's.", "columns": ["element", "height_over_the_boundary_A", "in_each_repeat", "bonds", "shortest_bond_A", "mean_bond_A", "voronoi_volume_A3"], "rows": [["Rh", 0.96, 1, 7, 2.49, 2.58, 14.5], ["Al", 0.91, 1, 9, 2.49, 2.81, 16.1], ["Rh", -1.56, 1, 8, 2.47, 2.63, 14.7], ["Rh", 1.27, 1, 9, 2.56, 2.78, 16.0], ["Al", -0.21, 1, 7, 2.42, 2.57, 13.1], ["Al", 2.2, 1, 7, 2.41, 2.55, 12.9], ["Rh", 0.83, 1, 7, 2.32, 2.53, 13.3], ["Al", 0.95, 1, 6, 2.41, 2.5, 13.3], ["Al", -0.41, 1, 7, 2.55, 2.8, 15.0], ["Rh", -1.46, 1, 7, 2.41, 2.52, 13.3], ["Al", -0.2, 1, 6, 2.47, 2.6, 13.9], ["Al", -1.97, 1, 9, 2.53, 2.78, 15.9], ["Rh", "bulk", null, 8, 2.58, 2.58, 13.2], ["Al", "bulk", null, 8, 2.58, 2.58, 13.2]]}, "r²SCAN_other_forms": [{"repeat_in_coincidence_cells": 1, "boundary_energy_J_m2": 1.757, "excess_volume_A3_per_A2": 0.44}, {"repeat_in_coincidence_cells": 1, "boundary_energy_J_m2": 1.824, "excess_volume_A3_per_A2": 0.46}], "r²SCAN_structure": {"about": "The relaxed bicrystal, in Cartesian Å. One boundary lies at z = 13.80, and the other at about 0.", "cell": [[4.212, 0.0, 0.0], [2.106, 15.901, 0.0], [0.0, 0.0, 27.601]], "atoms": ["Rh 3.16 7.40 0.19", "Rh 1.05 3.76 0.83", "Al 3.16 2.26 0.91", "Al 3.16 9.82 0.95", "Rh 5.27 15.67 0.96", "Al 1.05 6.32 1.11", "Rh 3.16 12.41 1.27", "Rh 5.27 8.80 1.82", "Al 3.16 14.92 2.20", "Rh 3.16 5.16 2.26", "Al 5.27 11.33 2.33", "Rh 1.05 1.52 2.54", "Al 3.16 7.61 2.74", "Rh 5.27 13.74 3.03", "Al 1.05 4.03 3.24", "Rh 3.16 10.15 3.39", "Al 3.16 0.44 3.48", "Rh 1.05 6.54 3.80", "Al 3.16 12.64 3.89", "Rh 3.16 2.91 4.16", "Al 5.27 9.03 4.35", "Rh 3.16 15.19 4.60", "Al 3.16 5.43 4.77", "Rh 5.27 11.52 4.94", "Al 1.05 1.80 5.08", "Rh 3.16 7.92 5.37", "Al 5.27 14.05 5.50", "Rh 1.05 4.31 5.77", "Al 3.16 10.41 5.93", "Rh 3.16 0.67 6.10", "Al 1.05 6.81 6.36", "Rh 3.16 12.93 6.49", "Al 3.16 3.18 6.69", "Rh 5.27 9.30 6.95", "Al 3.16 15.47 7.10", "Rh 3.16 5.69 7.33", "Al 5.27 11.80 7.46", "Rh 1.05 2.08 7.67", "Al 3.16 8.19 7.98", "Rh 5.27 14.33 8.06", "Al 1.05 4.57 8.32", "Rh 3.16 10.69 8.47", "Al 3.16 0.96 8.64", "Rh 1.05 7.07 8.95", "Al 3.16 13.22 9.02", "Rh 3.16 3.44 9.27", "Al 5.27 9.54 9.59", "Rh 3.16 15.75 9.62", "Al 3.16 5.95 9.88", "Rh 5.27 12.08 9.95", "Al 1.05 2.35 10.29", "Rh 3.16 8.47 10.54", "Al 5.27 14.64 10.61", "Rh 1.05 4.82 10.86", "Al 3.16 10.93 10.97", "Rh 3.16 1.20 11.18", "Rh 3.16 13.47 11.50", "Al 1.05 7.50 11.83", "Al 3.16 3.72 11.95", "Rh 5.27 10.01 12.24", "Al 1.05 0.01 12.24", "Al 5.27 12.47 12.33", "Rh 3.16 6.20 12.34", "Rh 1.05 2.58 12.84", "Rh 5.27 14.76 13.16", "Al 1.05 5.07 13.39", "Al 3.16 1.39 13.59", "Al 3.16 11.01 13.60", "Rh 3.16 8.50 13.99", "Rh 5.27 12.14 14.63", "Al 3.16 13.64 14.71", "Al 3.16 6.08 14.75", "Rh 1.05 0.23 14.76", "Al 5.27 9.58 14.91", "Rh 3.16 3.49 15.07", "Rh 1.05 7.10 15.62", "Al 3.16 0.99 16.00", "Rh 3.16 10.74 16.06", "Al 1.05 4.57 16.13", "Rh 5.27 14.38 16.34", "Al 3.16 8.29 16.54", "Rh 1.05 2.16 16.84", "Al 5.27 11.87 17.04", "Rh 3.16 5.75 17.19", "Al 3.16 15.46 17.28", "Rh 5.27 9.36 17.60", "Al 3.16 3.26 17.70", "Rh 3.16 12.99 17.96", "Al 1.05 6.87 18.15", "Rh 3.16 0.71 18.40", "Al 3.16 10.48 18.57", "Rh 1.05 4.38 18.74", "Al 5.27 14.11 18.88", "Rh 3.16 7.98 19.17", "Al 1.05 1.85 19.30", "Rh 5.27 11.59 19.57", "Al 3.16 5.49 19.73", "Rh 3.16 15.23 19.90", "Al 5.27 9.09 20.16", "Rh 3.16 2.97 20.29", "Al 3.16 12.72 20.49", "Rh 1.05 6.61 20.75", "Al 3.16 0.43 20.90", "Rh 3.16 10.21 21.13", "Al 1.05 4.10 21.26", "Rh 5.27 13.83 21.47", "Al 3.16 7.71 21.78", "Rh 1.05 1.57 21.86", "Al 5.27 11.33 22.12", "Rh 3.16 5.21 22.27", "Al 3.16 14.94 22.44", "Rh 5.27 8.83 22.75", "Al 3.16 2.68 22.82", "Rh 3.16 12.46 23.07", "Al 1.05 6.36 23.39", "Rh 3.16 0.15 23.42", "Al 3.16 9.95 23.68", "Rh 1.05 3.82 23.75", "Al 5.27 13.55 24.09", "Rh 3.16 7.43 24.34", "Al 1.05 1.26 24.42", "Rh 5.27 11.08 24.66", "Al 3.16 4.97 24.77", "Rh 3.16 14.70 24.98", "Rh 3.16 2.43 25.30", "Al 5.27 8.40 25.63", "Al 3.16 12.18 25.75", "Rh 1.05 5.89 26.04", "Al 5.27 15.89 26.05", "Al 1.05 3.43 26.13", "Rh 3.16 9.70 26.14", "Rh 5.27 13.32 26.64", "Rh 1.05 1.14 26.96", "Al 5.27 10.83 27.19", "Al 3.16 14.51 27.39", "Al 3.16 4.89 27.40"]}, "notes_on_the_results": {"doubts": ["Few or none of the search's random starts led straight to this form, so a lower one may well exist."]}, "run_times": ["search for the boundary's low forms, on the learned potential NEP89 (in LAMMPS) and the learned potential PET-MAD, 2 runs: 524 to 643 s each on 16 vCPUs (AMD EPYC, Intel Xeon).", "r²SCAN relaxation of the bulk, in our DFT code (2 atoms): 17 s on 16 vCPUs (AMD EPYC).", "r²SCAN relaxation of one form of the boundary, with single points of it and of the perfect crystal, in our DFT code, 2 runs (132 to 136 atoms): 209 to 317 s each on 32 vCPUs (AMD EPYC).", "r²SCAN relaxation of one form of the boundary, with single points of it and of the perfect crystal, in our DFT code (128 atoms): 530 s on 16 vCPUs (AMD EPYC).", "r²SCAN single points of the bicrystal and the perfect crystal, in our DFT code, 3 runs (128 to 136 atoms): 1,001 to 1,425 s each on 32 vCPUs (AMD EPYC, Intel Xeon).", "search for the weakest cut, on the learned potential PET-MAD (136 atoms): 175 s on 16 vCPUs (AMD EPYC).", "r²SCAN relaxation and single point of the cleaved cell, in our DFT code (136 atoms): 1,760 s on 32 vCPUs (AMD EPYC).", "PBEsol relaxation of the bulk, in our DFT code (2 atoms): 13 s on 16 vCPUs (AMD EPYC).", "PBEsol single points of the bicrystal and the perfect crystal, in our DFT code (136 atoms): 543 s on 32 vCPUs (AMD EPYC).", "PBEsol single point of the cleaved cell, in our DFT code (136 atoms): 495 s on 32 vCPUs (AMD EPYC).", "RPBE relaxation of the bulk, in our DFT code (2 atoms): 14 s on 16 vCPUs (AMD EPYC).", "RPBE single points of the bicrystal and the perfect crystal, in our DFT code (70 atoms): 942 s on 32 vCPUs (Intel Xeon).", "RPBE single point of the cleaved cell, in our DFT code (136 atoms): 466 s on 32 vCPUs (Intel Xeon)."]}